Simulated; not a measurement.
{"title": "Electromigration barriers: the divacancy in IrSi", "crystal": {"formula": "IrSi", "structure": "MnP type", "space group": "Pnma (62)", "r²SCAN conventional cell's edges in Å, and its angles": [5.542, 3.253, 6.27, 90.0, 90.0, 90.0]}, "method": "Plane-wave PAW DFT in our DFT code, in a periodic cell of 96 sites, at the perfect crystal's lattice at 0 K, with no spin–orbit coupling or zero-point energy. The learned potential PET-MAD proposed the starting structures, and gives none of the values. Structures and vibrations are r²SCAN's, without spin, with 0.25 eV of Gaussian smearing and k-points about 0.21 Å⁻¹ apart. Energies are single points on an interpolated mesh that is three times as fine, extrapolated from 0.15 eV of smearing to none, each with a search for lower electronic and magnetic states at 0.32 Å⁻¹. PBEsol and RPBE take those structures, scaled to their own volumes of the crystal. The smooth cutoff's middle is 570 eV in r²SCAN and 360 eV in the others. Each energy is corrected to zero pressure, by r²SCAN's stress and bulk modulus. The vibrations of the saddle of hop 11 and the saddle of hop 15 were run separately, in 48 minutes on an H100, and aren't among its listed runs.", "lab_check": "This method missed its lab check. The main method differed from the measured values of 12 energies of vacancies' formation and migration by 12% on average; 5 elements' activation energies of self-diffusion by 3% on average; 5 elements' diffusion coefficients at high temperatures by a factor of 6.9 on average (all too low); 7 tracers' activation energies in compounds by 27% on average (5 too high); and 4 tracers' diffusion coefficients in compounds by a factor of 110 on average (all too low). Those are in Al, Co, Cu, Mo, MoSi2, Ni2Si, Ni3Al, NiAl, TiAl and W, and we found no firm value for Ru, Rh or Ir. Only the compounds' tracers were outside our limits. Compounds were taken as exactly stoichiometric, though a slight excess of one element can move their energies by more than these misses.", "our_tests": "In r²SCAN, in five or six crystals of high symmetry, cells of over twice the size moved 24 single defects' formation energies by 2% on average (0.13 eV at most), and 10 vacancies' barriers by 2% (0.08 eV). One of those cells' 9 searches for an interstitial missed its lowest form, by 0.2 eV. Denser k-points moved such energies by under 1% on average, and prefactors by up to threefold. A second search, on another potential, repeated 20 of 20 defects' barriers, and VASP's single points differed on 13 by under 1% on average (0.04 eV at most). A search can still miss a lower form or route. ", "about": "As this defect travels it carries 1 Ir atom the other way and 1 Si atom the other way. A migration barrier is the highest saddle of the lowest route found on which the defect advances without end, over the lowest form that has the same atoms, which needn't lie on that route. How much it carries depends on its number too, so the activation energy adds its formation energy, with atoms taken from or given to the bulk. That is an effective energy at 300 °C, with the chemical potentials that the bulk's single defects set at the exact composition. Rates are from classical harmonic transition-state theory, with the forms in equilibrium with each other, and are poor for barriers under about 0.15 eV. All methods use r²SCAN's vibrations of all the free atoms, in which any mode under 0.7 THz counts as that, but for a saddle's unstable one. Diffusion is that of a walk on the listed hops. A hop with no prefactor of its own takes that of r²SCAN's limiting one, and a form with no vibrations of its own takes the entropy of r²SCAN's lowest. The walk's count of parallel paths can be threefold off. The temperatures stand for a working chip, an accelerated test and the hottest step in making its wiring, at zero pressure. The current's force isn't calculated here. Lengths are in Å, volumes in Å³, charges in e and moments in μB. Bader charges are rough, and are left out where the program found their basins unstable.", "search": {"about": "The potential tried hops of near atoms of either element into an empty site, and of two in a chain where one alone fell back. The defect had to stay within about 5 Å across, with at most three further misplaced atoms or empty sites. It sought no saddle over 7 eV. r²SCAN screened the likely hops by single points, and refined the lowest routes by climbing-image elastic bands.", "on the potential": {"forms": 140, "elastic bands": 1316}, "in r²SCAN": {"single points": 39, "relaxations": 16, "elastic bands": 23}}, "binding energy of form 1 against its parts far apart (Si vacancy and Ir vacancy), in eV, positive if bound": {"r²SCAN": 0.61, "PBEsol": 0.54, "RPBE": 0.58}, "supercell": [[0.0, -9.7603, 6.2696], [0.0, 9.7603, 6.2696], [-11.0834, 0.0, -6.2696]], "perfect crystal, in r²SCAN": {"Si": {"mean Bader charge": 1.32, "mean Bader volume": 8.9}, "Ir": {"mean Bader charge": -1.32, "mean Bader volume": 19.3}}, "forms, with energies over each method's lowest": [{"form": 1, "energy, eV": {"r²SCAN": 0.0, "PBEsol": 0.0, "RPBE": 0.0}, "in r²SCAN": {"parts": [{"part": "Si vacancy", "neighbours": {"Ir": "2 at 2.40, 1 at 2.61, 2 at 2.64", "Si": "2 at 2.57"}, "neighbours in the perfect cell": {"Ir": "2 at 2.40, 2 at 2.45, 2 at 2.56", "Si": "2 at 2.71"}, "neighbours' mean Bader charges": {"Ir": -1.26, "Si": 1.25}}, {"part": "Ir vacancy", "neighbours": {"Si": "2 at 2.36, 2 at 2.48, 1 at 2.61", "Ir": "1 at 2.71, 1 at 2.82"}, "neighbours in the perfect cell": {"Si": "2 at 2.40, 2 at 2.45, 2 at 2.56", "Ir": "2 at 2.83"}, "neighbours' mean Bader charges": {"Si": 1.27, "Ir": -1.4}}], "the parts' distances from each other": [2.44], "structure": {"elements, in order": "Si47Ir47", "positions": [[-4.4926, -2.44, 3.5955], [-1.0067, -0.8522, 2.6998], [-1.8086, -2.4405, 5.7893], [-3.7218, -0.9542, 0.3397], [-4.5322, 7.3202, 3.5076], [-1.0268, -0.85, 8.9809], [-3.7542, -0.7803, 6.6742], [-4.5382, 0.8191, 3.5275], [-1.0182, 2.4237, 2.7359], [-1.7466, 0.885, 5.9111], [-3.7756, 2.3793, 0.4318], [-4.5168, -8.9768, 3.565], [-1.017, 2.4569, 9.0074], [-1.7855, 0.7081, -0.4123], [-3.7769, 2.5021, 6.6972], [-4.5165, 4.098, 3.5666], [-1.0255, -4.0298, 8.9832], [-1.786, 4.1712, 5.8555], [-3.757, -4.1, 6.67], [-4.538, -5.7011, 3.5275], [-1.0065, -4.0294, 2.6994], [-1.7469, -5.7656, 5.9115], [-3.7213, 5.8331, 6.6101], [-10.0492, 4.0718, -2.7573], [-6.5514, -4.0366, 2.7733], [-7.3058, 4.0982, -0.3757], [-9.3296, -4.0678, 0.3814], [-10.1348, -2.4399, 3.5672], [-6.5513, -0.8441, 2.7743], [-7.3146, -2.4401, 5.8967], [-9.3301, -0.8122, 0.3816], [-10.0784, 0.8609, -2.7548], [-6.5305, -7.2995, 2.7159], [-7.2886, 0.8398, -0.3918], [-9.3059, -7.3344, 0.4039], [-10.0491, 0.8081, 3.5121], [-6.5298, 2.4193, 2.7149], [-7.3059, 0.7814, 5.894], [-9.306, 2.4542, 0.4039], [-10.078, 4.0192, 3.5151], [-6.5458, 5.688, 2.7471], [-7.2885, -5.7202, -0.3925], [-9.3981, 5.7083, 0.4136], [-9.9687, -2.4401, -2.6238], [-6.5458, 8.9528, 2.746], [-7.3367, -2.4397, -0.4093], [-9.3986, -0.8287, 6.6834], [-5.5335, -0.8008, 5.0074], [-2.7089, -2.4412, 2.0351], [-2.7619, -0.6692, 4.4531], [-11.1005, -2.4408, 1.2292], [-5.5602, -0.8495, -1.276], [-2.7861, -2.4441, 8.0728], [-2.8117, 8.8707, 4.3658], [-11.084, 0.7889, -5.0002], [-5.5377, 2.4382, 4.998], [-2.7745, 0.6643, 1.8178], [-2.7786, 2.4551, 4.4231], [-11.0755, 0.8076, 1.2829], [-5.5377, 2.4407, -1.2701], [-2.7602, 0.8596, 8.1282], [-2.7778, -7.3389, 4.4263], [-11.0753, -5.687, 1.283], [-5.5605, 5.7312, 4.9944], [-2.7596, 4.0297, 1.8602], [-2.8109, 5.7734, 4.3685], [-11.0838, 4.0907, 1.269], [-5.534, -4.0801, 5.0059], [-2.7744, 4.2121, 8.0873], [-2.7621, -4.2121, 4.4522], [-5.5308, -5.6026, 1.2948], [-0.0131, 5.5881, 4.9368], [-8.301, -5.6733, 1.8384], [-8.311, -4.039, 4.4286], [-5.5148, -2.44, 1.3014], [-0.0135, -0.7078, 11.206], [-8.3267, -2.4399, 1.8456], [-8.311, -0.8414, 4.4287], [-5.5251, 0.8027, 7.58], [-0.0032, 2.4901, 4.9867], [-8.3005, -8.9764, 1.8567], [-8.302, 2.4842, -1.8519], [-5.5306, 0.721, 1.2953], [-0.0027, -7.3708, 4.9872], [-8.3009, 0.7931, 1.8384], [-8.3016, 2.3952, 4.4176], [-5.5247, 4.0791, 1.3104], [-0.0001, -4.1121, 4.9098], [-8.3002, 4.0962, 1.8567], [-8.3106, -4.1275, -1.8446], [-5.5723, -2.4407, 7.5732], [-0.0001, -0.768, 4.9102], [-8.4229, 7.3199, 1.8508], [-8.3105, -0.7524, -1.8446]]}}}, {"form": 2, "energy, eV": {"r²SCAN": 0.32, "PBEsol": 0.2, "RPBE": 0.29}, "in r²SCAN": {"parts": ["Si vacancy", "Ir vacancy"], "the parts' distances from each other": [2.46]}}, {"form": 3, "energy, eV": {"r²SCAN": 0.48, "PBEsol": 0.41, "RPBE": 0.43}, "in r²SCAN": {"parts": ["Si vacancy", "Ir vacancy"], "the parts' distances from each other": [2.4]}}, {"form": 4, "energy, eV": {"r²SCAN": 0.61, "PBEsol": 0.52, "RPBE": 0.56}, "in r²SCAN": {"parts": ["Si vacancy", "Ir vacancy"], "the parts' distances from each other": [2.56]}}, {"form": 5, "energy, eV": {"r²SCAN": 0.62, "PBEsol": 0.52, "RPBE": 0.58}, "in r²SCAN": {"parts": ["Si vacancy", "Ir vacancy"], "the parts' distances from each other": [4.08]}}, {"form": 6, "energy, eV": {"r²SCAN": 0.74, "PBEsol": 0.45, "RPBE": 0.66}, "in r²SCAN": {"parts": ["Ir vacancy", "Ir vacancy", "Ir on Si's site"], "the parts' distances from each other, from an antisite's lattice site": [2.83, 2.4, 2.56], "other atoms far off any site, with that distance": [["Ir", 1.02]]}}, {"form": 7, "energy, eV": {"r²SCAN": 0.96, "PBEsol": 0.73, "RPBE": 0.87}, "in r²SCAN": {"parts": ["Si vacancy", "Ir vacancy"], "the parts' distances from each other": [2.46], "other atoms far off any site, with that distance": [["Si", 1.05]]}}, {"form": 8, "energy, eV": {"r²SCAN": 0.99, "PBEsol": 0.78, "RPBE": 0.92}, "in r²SCAN": {"parts": ["Ir vacancy", "Ir vacancy", "Ir on Si's site"], "the parts' distances from each other, from an antisite's lattice site": [4.04, 2.46, 2.4]}}, {"form": 9, "energy, eV": {"r²SCAN": 1.02, "PBEsol": 0.83, "RPBE": 0.95}, "in r²SCAN": {"parts": ["Ir vacancy", "Ir vacancy", "Ir on Si's site"], "the parts' distances from each other, from an antisite's lattice site": [3.25, 2.4, 2.4], "other atoms far off any site, with that distance": [["Ir", 1.22]]}}, {"form": 10, "energy, eV": {"r²SCAN": 1.05, "PBEsol": 1.01, "RPBE": 1.02}, "in r²SCAN": {"parts": ["Si vacancy", "Ir vacancy"], "the parts' distances from each other": [2.46], "other atoms far off any site, with that distance": [["Si", 1.7]]}}, {"form": 11, "energy, eV": {"r²SCAN": 1.7, "PBEsol": 1.66, "RPBE": 1.59}, "in r²SCAN": {"parts": ["Si vacancy", "Ir vacancy"], "the parts' distances from each other": [2.4], "other atoms far off any site, with that distance": [["Si", 1.71]]}}, {"form": 12, "energy, eV": {"r²SCAN": 1.83, "PBEsol": 1.86, "RPBE": 1.78}, "in r²SCAN": {"parts": ["Si vacancy", "Ir vacancy"], "the parts' distances from each other": [2.56], "other atoms far off any site, with that distance": [["Si", 1.48]]}}], "hops, with energies likewise": [{"hop": 1, "from form": 7, "to form": 2, "moves": ["Si goes 1.01 Å, from off the sites to Si's site"], "saddle, eV": {"r²SCAN": 0.96, "PBEsol": 0.73, "RPBE": 0.87}, "note": "Its highest point is an end."}, {"hop": 2, "from form": 2, "to form": 8, "moves": ["Ir goes 1.85 Å, from Ir's site to Si's site"], "saddle, eV": {"r²SCAN": 1.15, "PBEsol": 0.91, "RPBE": 1.05}}, {"hop": 3, "from form": 3, "to form": 7, "moves": ["Si goes 1.87 Å, from Si's site to off the sites"], "saddle, eV": {"r²SCAN": 1.23, "PBEsol": 1.01, "RPBE": 1.1}, "note": "To within 0.15 Å, its saddle is also that of hop 4, and they share its rate in the diffusion."}, {"hop": 4, "from form": 3, "to form": 2, "moves": ["Si goes 2.66 Å, from Si's site to Si's site"], "saddle, eV": {"r²SCAN": 1.23, "PBEsol": 1.01, "RPBE": 1.1}, "note": "To within 0.15 Å, its saddle is also that of hop 3, and they share its rate in the diffusion."}, {"hop": 5, "from form": 4, "to form": 6, "moves": ["Ir goes 1.82 Å, from Ir's site to off the sites"], "saddle, eV": {"r²SCAN": 1.18, "PBEsol": 1.0, "RPBE": 1.08}}, {"hop": 6, "from form": 2, "to form": 10, "moves": ["Si goes 1.61 Å, from Si's site to off the sites"], "saddle, eV": {"r²SCAN": 1.37, "PBEsol": 1.26, "RPBE": 1.27}}, {"hop": 7, "from form": 3, "to form": 6, "moves": ["Ir goes 1.83 Å, from Ir's site to off the sites"], "saddle, eV": {"r²SCAN": 1.35, "PBEsol": 1.03, "RPBE": 1.18}}, {"hop": 8, "from form": 3, "to form": 9, "moves": ["Ir goes 1.92 Å, from Ir's site to off the sites"], "saddle, eV": {"r²SCAN": 1.47, "PBEsol": 1.28, "RPBE": 1.33}, "r²SCAN Vineyard prefactor from form 1, THz": 86.0}, {"hop": 9, "from form": 5, "to form": 3, "moves": ["Si goes 2.47 Å, from Si's site to Si's site"], "saddle, eV": {"r²SCAN": 1.59, "PBEsol": 1.49, "RPBE": 1.46}}, {"hop": 10, "from form": 5, "to form": 10, "moves": ["Si goes 1.74 Å, from Si's site to off the sites"], "saddle, eV": {"r²SCAN": 1.59, "PBEsol": 1.46, "RPBE": 1.44}}, {"hop": 11, "from form": 3, "to form": 8, "moves": ["Ir goes 2.59 Å, from Ir's site to Si's site"], "saddle, eV": {"r²SCAN": 1.71, "PBEsol": 1.57, "RPBE": 1.57}, "r²SCAN Vineyard prefactor from form 1, THz": 12.0}, {"hop": 12, "from form": 11, "to form": 3, "moves": ["Si goes 1.73 Å, from off the sites to Si's site"], "saddle, eV": {"r²SCAN": 1.79, "PBEsol": 1.67, "RPBE": 1.64}}, {"hop": 13, "from form": 4, "to form": 12, "moves": ["Si goes 1.44 Å, from Si's site to off the sites"], "saddle, eV": {"r²SCAN": 1.9, "PBEsol": 1.89, "RPBE": 1.81}}, {"hop": 14, "from form": 3, "to form": 4, "moves": ["Si goes 3.46 Å, from Si's site to Si's site"], "saddle, eV": {"r²SCAN": 1.92, "PBEsol": 1.68, "RPBE": 1.74}, "r²SCAN Vineyard prefactor from form 1, THz": 58.0}, {"hop": 15, "from form": 5, "to form": 12, "moves": ["Si goes 2.35 Å, from Si's site to off the sites"], "saddle, eV": {"r²SCAN": 2.0, "PBEsol": 1.97, "RPBE": 1.89}, "r²SCAN Vineyard prefactor from form 1, THz": 0.31}], "directions": {"along a": {"the hops in one period of r²SCAN's route, each in some orientation and sense": [14, 5, 7, 14, 5, 7], "limiting hop": {"r²SCAN": 14, "PBEsol": 14, "RPBE": 14}, "migration barrier, eV": {"r²SCAN": 1.92, "PBEsol": 1.68, "RPBE": 1.74, "spread": "0.24 eV, or 13% of their mean size"}, "form 1 isn't on this route, whose barrier from its own lowest form is, in eV": {"r²SCAN": 1.44, "PBEsol": 1.27, "RPBE": 1.31}, "r²SCAN migration volume": -4.1, "rates": {"r²SCAN unstable mode, i THz": 3.9, "r²SCAN Vineyard prefactor from form 1, in the fixed cell, THz": 58.0, "modes too soft to be harmonic, which count as 0.7 THz, with a slightly unstable one negative": [0.4], "prefactor with thermal expansion, as used, THz": 10.0, "log10 of the passages over one such saddle each way, per second, over the number of defects in the lowest form": {"100 °C": {"r²SCAN": -12.9, "PBEsol": -9.7, "RPBE": -10.5, "spread": 3.2}, "300 °C": {"r²SCAN": -3.9, "PBEsol": -1.8, "RPBE": -2.3, "spread": 2.1}, "400 °C": {"r²SCAN": -1.4, "PBEsol": 0.4, "RPBE": 0.0, "spread": 1.8}}}, "log10 of the defect's own diffusion coefficient at 300 °C, in cm²/s": {"r²SCAN": -18.7, "PBEsol": -16.6, "RPBE": -17.1}, "limiting saddle, in r²SCAN": {"moving atoms": [{"element": "Si", "off the straight line": 0.65, "neighbours": {"Ir": "1 at 2.31, 1 at 2.42, 1 at 2.93", "Si": "1 at 2.57, 1 at 2.72"}, "Bader charge": 0.96, "Bader volume": 13.6}], "structure": {"elements, in order": "Si47Ir47", "positions": [[-4.4687, -2.3787, 3.4904], [-1.7267, -2.3843, 5.8949], [-3.7169, -0.8039, 0.3969], [-4.5383, 7.34, 3.5129], [-0.9697, -0.8497, 9.0301], [-1.7183, 7.2728, 5.8389], [-3.763, -0.7911, 6.6297], [-4.4934, 0.7696, 3.4758], [-1.0233, 2.4167, 2.7498], [-1.719, 0.815, 5.9165], [-3.7898, 2.447, 0.3673], [-4.5095, -8.9489, 3.5377], [-0.99, 2.4705, 9.047], [-1.7232, 0.8099, -0.4615], [-3.7908, 2.4284, 6.693], [-4.577, 4.0244, 3.5747], [-1.0362, -4.1089, 9.0297], [-1.7582, 4.0393, 5.8844], [-3.7852, -4.0531, 6.6916], [-4.5521, -5.6376, 3.5799], [-1.0257, -4.0955, 2.7146], [-1.7718, -5.6501, 5.8553], [-3.7816, 5.6925, 6.6531], [-10.0359, 4.0688, -2.7577], [-6.5159, -4.0549, 2.7605], [-7.291, 4.1322, -0.3816], [-9.3263, -4.1059, 0.3158], [-10.0721, -2.4899, 3.5437], [-6.5881, -0.8184, 2.6931], [-7.4159, -2.323, 5.938], [-9.281, -0.8219, 0.4889], [-10.1149, 0.7522, -2.772], [-6.5518, -7.3295, 2.7025], [-7.3289, 0.8396, -0.4093], [-9.2661, -7.3795, 0.4018], [-10.1019, 0.778, 3.6175], [-6.5289, 2.4103, 2.7463], [-7.3758, 0.6659, 5.9496], [-9.3208, 2.4695, 0.3721], [-10.0283, 4.0767, 3.5669], [-6.5905, 5.7492, 2.6713], [-7.3, -5.7016, -0.5018], [-9.3265, 5.7476, 0.4998], [-10.1031, -2.2619, -2.7266], [-6.5388, 8.9703, 2.797], [-7.2633, -2.4346, -0.3625], [-11.5403, -1.282, 7.9231], [-5.5795, -0.8154, 4.9607], [-2.5628, -2.4671, 1.8264], [-2.7587, -0.7844, 4.4464], [-11.057, -2.5475, 1.3182], [-5.5347, -0.8123, -1.2659], [-2.7713, -2.414, 8.1078], [-2.7759, 8.9075, 4.4067], [-11.0441, 0.9433, -5.0158], [-5.5497, 2.2911, 4.9861], [-2.7478, 0.8865, 1.7746], [-2.7759, 2.3659, 4.4297], [-11.0671, 0.855, 1.3764], [-5.5403, 2.4269, -1.3133], [-2.7487, 0.8033, 8.1267], [-2.7695, -7.2938, 4.416], [-11.0718, -5.6932, 1.2813], [-5.5547, 5.7445, 4.9542], [-2.7773, 4.0292, 1.8602], [-2.792, 5.6471, 4.4175], [-11.0651, 4.0839, 1.3012], [-5.5554, -3.9088, 5.007], [-2.779, 4.0982, 8.1275], [-2.772, -3.9486, 4.4246], [-5.5415, -5.6689, 1.2691], [-0.0022, 5.6501, 5.0426], [-8.2919, -5.6806, 1.7999], [-8.3118, -3.9889, 4.4551], [-5.4489, -2.4304, 1.2793], [-0.0259, -0.9605, 11.3165], [-8.272, -2.581, 1.8311], [-8.3446, -0.8484, 4.3105], [-5.5183, 0.7672, 7.5529], [0.011, 2.4293, 4.9796], [-8.2587, -8.99, 1.9321], [-8.3015, 2.5368, -1.8428], [-5.539, 0.7884, 1.2737], [0.0088, -7.2735, 4.9992], [-8.3161, 0.9069, 1.84], [-8.299, 2.284, 4.4568], [-5.5411, 4.0591, 1.2859], [0.0063, -3.9483, 4.8879], [-8.2863, 4.0016, 1.9007], [-8.33, -3.9312, -1.9189], [-5.577, -2.3526, 7.5563], [0.0316, -0.7488, 5.1085], [-8.4169, 7.5193, 1.8651], [-8.3099, -0.8546, -1.8166]]}}}, "along b": {"the hops in one period of r²SCAN's route, each in some orientation and sense": [8, 8, 4, 4], "limiting hop": {"r²SCAN": 8, "PBEsol": 8, "RPBE": 8}, "migration barrier, eV": {"r²SCAN": 1.47, "PBEsol": 1.28, "RPBE": 1.33, "spread": "0.20 eV, or 14% of their mean size"}, "form 1 isn't on this route, whose barrier from its own lowest form is, in eV": {"r²SCAN": 1.15, "PBEsol": 1.08, "RPBE": 1.04}, "r²SCAN migration volume": -4.2, "rates": {"r²SCAN unstable mode, i THz": 1.9, "r²SCAN Vineyard prefactor from form 1, in the fixed cell, THz": 86.0, "modes too soft to be harmonic, which count as 0.7 THz, with a slightly unstable one negative": [0.4], "prefactor with thermal expansion, as used, THz": 14.0, "log10 of the passages over one such saddle each way, per second, over the number of defects in the lowest form": {"100 °C": {"r²SCAN": -6.8, "PBEsol": -4.1, "RPBE": -4.7, "spread": 2.7}, "300 °C": {"r²SCAN": 0.2, "PBEsol": 1.9, "RPBE": 1.5, "spread": 1.7}, "400 °C": {"r²SCAN": 2.1, "PBEsol": 3.6, "RPBE": 3.2, "spread": 1.5}}}, "log10 of the defect's own diffusion coefficient at 300 °C, in cm²/s": {"r²SCAN": -15.1, "PBEsol": -13.4, "RPBE": -13.8}, "limiting saddle, in r²SCAN": {"moving atoms": [{"element": "Ir", "off the straight line": 0.32, "neighbours": {"Si": "1 at 2.36, 2 at 2.51, 1 at 2.72, 1 at 2.99", "Ir": "1 at 2.72, 1 at 2.93"}, "Bader charge": -0.8, "Bader volume": 21.6}], "structure": {"elements, in order": "Si47Ir47", "positions": [[-4.473, -2.4114, 3.5393], [-1.7899, -2.4012, 5.8318], [-3.7336, -0.8403, 0.4328], [-4.5186, 7.3149, 3.5148], [-1.0346, -0.8128, 9.0109], [-1.6725, 7.3051, 5.9411], [-3.7786, -0.7778, 6.6237], [-4.5519, 0.8137, 3.5392], [-0.9427, 2.2891, 2.6514], [-1.7535, 0.876, 5.8716], [-3.7893, 2.3757, 0.3857], [-4.5634, -8.9596, 3.5329], [-1.0047, 2.4088, 9.0377], [-1.6594, 0.7256, -0.2773], [-3.7987, 2.4711, 6.6567], [-4.5087, 4.0525, 3.5267], [-1.0498, -4.0632, 8.9507], [-1.7597, 4.089, 5.875], [-3.7108, -4.105, 6.6812], [-4.5094, -5.6801, 3.5465], [-1.0088, -4.0241, 2.6602], [-1.7391, -5.7482, 5.8061], [-3.7784, 5.7146, 6.659], [-10.0772, 4.0875, -2.8049], [-6.526, -4.0246, 2.7637], [-7.2833, 4.1239, -0.3503], [-9.3558, -4.0315, 0.3357], [-10.1084, -2.4677, 3.5115], [-6.5708, -0.8139, 2.761], [-7.315, -2.4682, 5.9074], [-9.3485, -0.8277, 0.3335], [-9.9232, 0.8759, -2.6243], [-6.5496, -7.2775, 2.6934], [-7.3191, 0.8292, -0.4714], [-9.3066, -7.3107, 0.4747], [-10.0545, 0.7691, 3.5447], [-6.5741, 2.4219, 2.7327], [-7.363, 0.7757, 5.8589], [-9.2959, 2.4594, 0.4094], [-10.1015, 4.0761, 3.5998], [-6.5229, 5.6695, 2.7405], [-7.3194, -5.6659, -0.41], [-9.397, 5.6844, 0.4255], [-10.0982, -2.2745, -2.8622], [-6.508, 8.9116, 2.7355], [-7.2786, -2.4533, -0.3719], [-9.3871, -0.898, 6.7192], [-5.58, -0.8324, 4.9967], [-2.663, -2.5441, 1.8268], [-2.7561, -0.7277, 4.4431], [-11.095, -2.4117, 1.2534], [-5.5245, -0.8509, -1.2835], [-2.7704, -2.386, 8.0821], [-2.7668, 8.9272, 4.4339], [-11.2366, 0.029, -4.3977], [-5.5577, 2.4481, 4.9837], [-2.761, 0.8168, 1.8633], [-2.7602, 2.4619, 4.4001], [-11.0943, 0.8029, 1.2947], [-5.5321, 2.4627, -1.3006], [-2.8005, 0.844, 8.0964], [-2.7499, -7.4778, 4.4454], [-11.0727, -5.6825, 1.2373], [-5.5326, 5.6952, 4.9795], [-2.742, 3.954, 1.8218], [-2.7721, 5.7356, 4.3906], [-11.0815, 4.0473, 1.3191], [-5.5252, -4.0325, 5.0027], [-2.7625, 4.0879, 8.1266], [-2.7535, -4.0511, 4.4115], [-5.5326, -5.6225, 1.2801], [-0.0194, 5.673, 5.0066], [-8.2984, -5.5751, 1.826], [-8.324, -4.0627, 4.4228], [-5.514, -2.3892, 1.2981], [-0.0242, -0.8681, 11.3524], [-8.3159, -2.4363, 1.834], [-8.3587, -0.8982, 4.4159], [-5.5984, 0.8044, 7.5606], [0.0215, 2.5035, 4.9701], [-8.3865, -9.0612, 1.8373], [-8.2914, 2.589, -1.8847], [-5.5634, 0.7827, 1.2795], [0.0198, -7.4358, 5.0343], [-8.3353, 0.763, 1.8169], [-8.3223, 2.4435, 4.4413], [-5.5184, 4.029, 1.2938], [0.0036, -3.8832, 4.8548], [-8.3028, 4.0944, 1.8862], [-8.3137, -4.0219, -1.8551], [-5.5332, -2.4686, 7.5608], [-0.0107, -0.7334, 4.876], [-8.361, 7.2504, 1.8493], [-8.2805, -0.8971, -1.8621]]}}}, "along c": {"the hops in one period of r²SCAN's route, each in some orientation and sense": [14, 5, 7, 4, 2, 11, 7, 5, 14, 4, 2, 11], "limiting hop": {"r²SCAN": 14, "PBEsol": 14, "RPBE": 14}, "energies and rates": "the same as along a", "log10 of the defect's own diffusion coefficient at 300 °C, in cm²/s": {"r²SCAN": -18.6, "PBEsol": -16.6, "RPBE": -17.0}}}, "for reference, copper's vacancy, calculated alike": {"migration barrier, eV": {"r²SCAN": 0.81, "PBEsol": 0.82, "RPBE": 0.69}}, "doubts": ["Some of these results are doubtful; see the notes after them."], "notes_on_the_results": {"doubts": ["The potential's search left paths untried or unsettled that might be lower.", "The crystal distorts easily: one vacancy or antisite can shift half of the bulk cell's atoms by about 0.05 Å or more, so its defects' energies and entropies may depend on the cell more than most crystals' do."]}, "run_times": ["r²SCAN relaxation of the crystal, and its stresses in each functional, in our DFT code (8 atoms): 102 s on 16 vCPUs (AMD EPYC).", "r²SCAN relaxation in our DFT code (96 atoms): 24 s on 16 vCPUs (AMD EPYC).", "r²SCAN single point, with a search for lower electronic states, in our DFT code (96 atoms): 620 s on 16 vCPUs (AMD EPYC).", "PBEsol single point, with a search for lower electronic states, in our DFT code, 25 runs (94 to 96 atoms): 12 to 22 s each on one H200.", "RPBE single point, with a search for lower electronic states, in our DFT code, 23 runs (94 to 96 atoms): 13 to 25 s each on one H200.", "r²SCAN vibrations in our DFT code, 5 runs (94 to 96 atoms): 27 to 1,276 s each on one H200.", "search for forms and paths on a learned potential (94 atoms): 6,614 s on 16 vCPUs (Intel Xeon).", "r²SCAN single points on proposed structures in our DFT code, 7 runs (94 atoms): 193 to 444 s each on 16 vCPUs (AMD EPYC).", "r²SCAN relaxation in our DFT code, 16 runs (94 atoms): 10 to 16 s each on one H200.", "r²SCAN climbing-image elastic band in our DFT code, 20 runs (94 atoms): 25 to 72 s each on one H200.", "r²SCAN climbing-image elastic band in our DFT code, 3 runs (94 atoms): 47 to 79 s each on one H100.", "r²SCAN single point, with a search for lower electronic states, in our DFT code, 24 runs (94 atoms): 40 to 78 s each on one H200.", "RPBE single point, with a search for lower electronic states, in our DFT code, 4 runs (94 atoms): 15 to 19 s each on one H100.", "PBEsol single point, with a search for lower electronic states, in our DFT code, 2 runs (94 atoms): 16 to 19 s each on one H100.", "r²SCAN single point, with a search for lower electronic states, in our DFT code, 2 runs (94 atoms): 58 to 59 s each on one H100."]}